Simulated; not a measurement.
{"reaction": "SiCl(CH3)3 + SiF2 → CH3SiCl(CH3)SiF2CH3", "what": "Insertion in the gas: SiF2 inserts into the Si–CH3 bond.", "about": "One reaction of two uncharged molecules in the gas. The first is a precursor for atomic layer or chemical vapour deposition, a fragment of one or the product of its earlier exchanges, and the other a co-reactant, etchant, by-product or radical that it may meet. Such reactions run where doses overlap, and are only analogues of those on a surface. The reaction was listed by rule, so the same pair may react faster in another way, and its molecules may never have been made. Each is taken as a monomer, though some, such as BH3 and many of Al's, dimerise. Formulas show which atoms are joined, and no multiple bonds.", "method": {"program": "PySCF 2.15.1, in Gaussian basis sets with density fitting. Elements beyond Kr have scalar-relativistic core potentials, and lighter ones no relativity.", "search": "The learned potential OrbMol-v2 searched each molecule's shapes, conformers and spins. It sought the path from random guesses with the bonds half made, and by drawing the free molecules together, and followed each saddle down on both sides. Isomers of one complex are taken to interconvert freely.", "structures": "The lowest few forms of each molecule and the lowest path's saddles were relaxed in ωB97X-D3(BJ), in def2-TZVP with def2-SVP on C and H. So were that path's intermediates, and the reactants' complex and the deepest one where the potential binds them by over 34 kJ/mol, in one whole spin. That functional also gave the harmonic vibrations (by finite differences), the dipoles, the Mayer bond orders and the Hirshfeld charges, whose free atoms are spherical, spin-restricted Hartree–Fock ones.", "energies": "Single points on those structures in def2-TZVPD, with no counterpoise correction. ωB97M-V is the main method, and each molecule has the spin that is lowest in it. Open shells are unrestricted, and so is a singlet saddle, pair's complex or molecule with a partly filled d shell, where ωB97X-D3(BJ) finds that lower. Those states were tested for stability only in that functional, from which the others start. The d⁰ molecules of Cr, Ru and Os were tested too, unless a doubt says otherwise, but are taken as open shells only where all four functionals prefer that by 8 kJ/mol or more, since exact exchange favours it. Other singlet molecules are restricted and untested. r²SCAN has no exact exchange, and usually puts barriers too low. Spin–orbit coupling is left out, but for the levels of free O, OH and halogen atoms, which are from separate first-order PBE0 runs in our DFT code.", "CCSD(T)": "On restricted Hartree–Fock orbitals with a frozen core, in def2-TZVPP, plus MP2's change on going to def2-QZVPP. It isn't extrapolated to a complete basis. Transition metals' outer s and p shells, and the d shells of Ga to Br and In to I, are correlated in these valence bases with no counterpoise correction, which overbinds their saddles and complexes (by up to 26 kJ/mol, or 39%, in a few tests in MP2).", "thermal_terms": "Ideal gases at 1 bar, of rigid rotors with unscaled harmonic vibrations, each in one conformer. The entropy of modes under about 100 cm⁻¹ is damped by Grimme's formula. All the methods share these terms.", "rates": "Transition-state theory from the free reactants over each saddle, with Eckart's tunnelling. That is in series with their meeting, as hard spheres 5 Å across, and with the products' parting, by detailed balance with such a meeting (or for a single product, with its falling apart at kT/h). They're forward rates, in the limit of high pressure, with any complex in a steady state. An error of 10 kJ/mol changes one eightfold at 300 °C. The shared entropies' error can be tenfold too, and isn't in the spread."}, "known_errors": ["Against measurements on small molecules, ωB97M-V missed three of our five marks. Its reaction enthalpies are off by 7 kJ/mol on average (8%) in 27 cases with no transition metal, which passed, and by 20 (24%) in 14 with one, which missed. Its 16 rates of abstraction are off threefold on average, which passed. Its 12 other rates are off twentyfold, and their changes between like cases by 106%, which missed. The worst are its only two of transition metals: Ti(NMe2)4 with NH3 is ten million times too slow, for no known reason, and Fe(CO)4 with H2, which changes spin, 20,000 times too fast. Its 20 activation energies are off by 7 kJ/mol (42%), which missed. In that order CCSD(T), which lacks that Ti case, is off by 6%, 16%, elevenfold, eightfold and 21%. Four more cases have no calculated rate. Nearly all the rates are of silanes and germanes, and none is of Mo, W, Ru, Rh or Ir, nor of an exchange between centres, a silylation, an addition to an oxo or a transfer of O.", "In 47 random cases with a rate, most of them small, a separate search from other random starts gave one over ten times higher in 1 (2%), by 300,000 times, and over ten times lower in 2.", "DFT refines only the potential's lowest saddle for a stage, unless that fails. "], "molecules": {"SiCl(CH3)3": {"spin": "singlet", "reacting_bonds": ["Si–C 1.86 Å, order 1.15"], "charges_e": ["Si +0.39"], "dipole_D": 2.32, "symmetry_number": 3}, "SiF2": {"spin": "singlet", "dipole_D": 1.09, "symmetry_number": 2}, "CH3SiCl(CH3)SiF2CH3": {"spin": "singlet", "reacting_bonds": ["Si–Si 2.33 Å, order 0.89", "Si–C 1.85 Å, order 1.15"], "charges_e": ["Si +0.29", "Si +0.41"], "dipole_D": 1.73, "symmetry_number": 1}}, "the_parted_bond_in_the_product": "Si–C 3.56 Å, order 0.00", "reaction_enthalpy_at_298_K_kJ_mol": {"ωB97M-V": -110.5, "PW6B95-D3(BJ)": -126.9, "PBE0-D3(BJ)": -143.5, "r²SCAN-D4": -146.0, "CCSD(T)": -124.7, "range": "35.5 kJ/mol, 27% of their mean size", "signs": "agree"}, "of_which_zero_point_kJ_mol": 6.6, "reaction_entropy_at_298_K_J_mol_K": -148.5, "ωB97M-V_reaction_free_energy_at_1_bar_kJ_mol": {"100 °C": -54.3, "200 °C": -38.3, "300 °C": -22.5, "400 °C": -6.6}, "paths": [{"whole_spin": "singlet", "tries": 128, "path": "The lowest found. A lower one may exist.", "stages": [{"saddle_between": "the reactants' complex and the product, by descents on the potential, whose saddle is like this one", "imaginary_mode_cm-1": "310i", "enthalpy_over_the_free_reactants_at_298_K_kJ_mol": {"ωB97M-V": 153.9, "PW6B95-D3(BJ)": 134.2, "PBE0-D3(BJ)": 124.4, "r²SCAN-D4": 118.0, "CCSD(T)": 151.5, "range": "35.9 kJ/mol, 26% of their mean size", "signs": "agree"}, "of_which_zero_point_kJ_mol": 5.2, "entropy_at_298_K_J_mol_K": -170.7, "parting": ["Si–C 2.15 Å, order 0.58"], "forming": ["Si–Si 2.35 Å, order 0.85", "Si–C 2.20 Å, order 0.55"], "charge_on_the_first_reactants_atoms_e": 0.03, "structure_Å": "C 0.00 0.00 0.00; H 0.73 0.78 0.29; H -0.99 0.46 -0.09; H 0.27 -0.39 -0.99; Si -0.03 -1.44 1.20; C 1.67 -2.20 1.38; H 2.43 -1.47 1.07; H 1.89 -2.52 2.40; H 1.75 -3.08 0.72; C -0.07 -0.03 2.83; H -0.12 -0.07 3.93; H -0.81 0.70 2.50; H 0.95 0.33 2.62; Cl -1.32 -2.67 0.07; F -2.17 -1.45 4.01; Si -0.84 -2.03 3.33; F 0.15 -2.30 4.57"}]}], "rates": {"°C": [100, 200, 300, 400], "log10_rate_constant_cm3_per_molecule_and_s": {"ωB97M-V": [-36.9, -32.3, -29.2, -27.0], "PW6B95-D3(BJ)": [-34.2, -30.1, -27.4, -25.5], "PBE0-D3(BJ)": [-32.8, -29.0, -26.5, -24.7], "r²SCAN-D4": [-31.9, -28.3, -25.9, -24.2], "CCSD(T)": [-36.6, -32.0, -29.0, -26.8], "range": [5.0, 4.0, 3.3, 2.8]}, "ωB97M-V_log10_chance_per_collision": [-27.5, -22.9, -19.8, -17.7], "ωB97M-V_limited_at_300_°C_by": "a saddle", "ωB97M-V_tunnelling_factor_at_the_highest_saddle": [1.1, 1.0, 1.0, 1.0]}, "doubts": ["A single product has to lose its energy in collisions, so at a reactor's low pressure the rate can be far lower, or the product may fall apart in another way."], "run_times": ["search over shapes, conformers and spins, with the learned potential OrbMol-v2, 3 runs (3 to 17 atoms): 10 to 31 s each on 4 vCPUs (AMD EPYC).", "ωB97X-D3(BJ) relaxations and vibrations, and single points in four functionals, in PySCF, 2 runs (14 to 17 atoms): 279 to 1,076 s each on 8 vCPUs (Intel Xeon).", "ωB97X-D3(BJ) relaxations and vibrations, and single points in four functionals, in PySCF (3 atoms): 40 s on 4 vCPUs (AMD EPYC).", "search for a reaction's path, with the learned potential OrbMol-v2, 2 runs (17 atoms): 394 to 521 s each on 16 vCPUs (AMD EPYC).", "ωB97X-D3(BJ) saddle search and vibrations, and single points in four functionals, in PySCF (17 atoms): 794 s on 8 vCPUs (AMD EPYC).", "CCSD(T) in a triple-zeta basis, and MP2 in that and a quadruple-zeta one, in PySCF, 2 runs (17 atoms): 2,446 to 2,729 s each on 32 vCPUs (AMD EPYC).", "CCSD(T) in a triple-zeta basis, and MP2 in that and a quadruple-zeta one, in PySCF (14 atoms): 504 s on 16 vCPUs (AMD EPYC).", "CCSD(T) in a triple-zeta basis, and MP2 in that and a quadruple-zeta one, in PySCF (3 atoms): 43 s on 4 vCPUs (AMD EPYC)."]}